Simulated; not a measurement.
{"material": "P6₃mc InN(11-20) on F-43m LiAlGe(110)", "family": "junctions of semiconductors and insulators", "design": {"substrate": "LiAlGe", "film": "InN", "fit": 1}, "method": "One abrupt interface between two stoichiometric slabs in vacuum, at 0 K, with the film strained to the substrate. Each crystal was relaxed beforehand in r²SCAN+rVV10 in VASP. The learned potential PET-MAD ranked its faces and endings, and with D3 chose the arrangement, and but for a ferromagnet set the film's thinning and inner displacements and each slab's far face, which DFT holds as they are. r²SCAN+rVV10 in our DFT code (PAW, 480 eV, dipole correction) relaxed up to 6 Å on each side of the interface, and the same atoms of each slab alone, for up to three pairs of endings. The values are those of the pair with the highest work of separation less what its two cuts cost in the potential. Band edges are those of the unstrained bulk crystals in HSE06, plus any spin–orbit shift from r²SCAN in VASP, lined up by the atoms' potentials in each slab's middle, and followed to the interface along any field there.", "check_against_measurements": {"summary": "The valence offsets were compared with published measurements on 103 pairs, whatever face was measured, and the conduction offsets on 40, many of them derived from measured gaps. They were 0.91 and 0.93 eV off (root mean square). Half of the valence offsets were within 0.38 eV, but 19 missed by over 1 eV, and the worst by 3.9 eV. Sorted afterwards, those with a face that is said to be made neutral by a partly filled plane, or with a warning of a field, did no better than predicting no change, and those with a gap of over 6 eV were about 1.2 eV off. The work and the dipole are unchecked. About a fifth of the library was added after this comparison: most of its magnets, ordered alloys and semimetals, every crystal of over 24 atoms, and those with Pr, Nd or a noble gas.", "properties": {"valence offset": {"bar": "missed, with a mean error in a change of 0.92 eV, against a bar of 0.35 and 1.76 for predicting no change", "least_change_taken_as_resolved": "0.95 eV"}, "conduction offset": {"bar": "missed, with a mean error in a change of 0.70 eV, against a bar of 0.35 and 1.42 for predicting no change", "least_change_taken_as_resolved": "0.95 eV"}}}, "known_limit": "Our DFT code often warns that a k-mesh, which is shifted off Γ, lacks the crystal's symmetry. For 107 bulk crystals with that warning, the HSE06 gaps were within 0.1 eV of VASP's. Its effect on the slabs is untested.", "warnings": ["Nothing tests whether the two crystals would react, or whether this interface could be grown. Other faces, endings or oxygen contents can give very different values."], "caution": "Some of these results are doubtful; see the notes after them.", "substrate": {"formula": "LiAlGe", "space_group": "F-43m", "lattice_lengths_A": [5.951, 5.951, 5.951], "face": "(110)", "cells_in_the_ending": 1, "outer_planes_before_relaxing": "LiAlGe, LiAlGe at 2.1 Å", "hse06_gap_eV": 0.32, "spin_orbit_coupling_included": true, "bare_ionisation_energy_eV": 3.89, "bare_electron_affinity_eV": 3.57}, "film": {"formula": "InN", "space_group": "P6_3mc", "lattice_lengths_A": [3.54, 3.54, 5.723], "face": "(11-20)", "cells_in_the_ending": 1, "outer_planes_before_relaxing": "In₂N₂, In₂N₂ at 1.8 Å", "hse06_gap_eV": 0.68, "spin_orbit_coupling_included": true, "bare_ionisation_energy_eV": 6.04, "bare_electron_affinity_eV": 5.35}, "fit": "2 cells of InN(11-20) on 3 of LiAlGe(110), with [0001] along [001], in 75.1 Å² and 203 atoms; the film is strained by +4.0% and +2.9% in the plane and −2.6% along its normal", "values": {"valence_offset_eV": -1.39, "conduction_offset_eV": -1.04, "work_of_separation_J_per_m2": 1.48, "shortest_distance_across_A": 1.84, "interface_dipole_eV": 0.75, "alignment": "a broken gap (type III), with the lower conduction edge in InN and the higher valence edge in LiAlGe"}, "standard_errors": {"valence_offset_eV": 0.2, "conduction_offset_eV": 0.2}, "definitions": {"valence_offset_eV": "The film's valence edge less the substrate's.", "conduction_offset_eV": "The film's conduction edge less the substrate's.", "work_of_separation_J_per_m2": "The energy to part the interface into two relaxed slabs, with the film still strained.", "shortest_distance_across_A": "The shortest distance between an atom of the substrate and one of the film.", "interface_dipole_eV": "How far joining raises the film's levels against the substrate's, from where a common vacuum level puts them.", "standard_errors": "Rough allowances for tied endings, a field in a slab or charge in r²SCAN's bands. They aren't statistical, and leave out the method's own error."}, "search": ["the learned potential PET-MAD, with D3's dispersion, relaxed 32 placings, and has a work of separation of 1.56 J/m² for this one", "LiAlGe ends, before relaxing and in one cell of its face, in LiAlGe, LiAlGe at 2.1 Å", "InN ends, before relaxing and in one cell of its face, in In₂N₂, In₂N₂ at 1.8 Å"], "other_endings": [], "bonding": "shortest distance across 1.84 Å (N–Al, the film's atom first); contacts within 1.17 times their covalent radii and 0.7 Å of both atoms' shortest: N–Al 2.7 per nm² at 1.84–1.87 Å, N–Ge 2.7 per nm² at 1.96–2.05 Å, N–Li 2.7 per nm² at 2.14–2.30 Å, In–Al 1.3 per nm² at 2.63 Å, In–Li 2.7 per nm² at 2.65–2.87 Å, In–Ge 1.3 per nm² at 2.65 Å", "structure": {"cell_A": [[0.0, 5.951, 0.0], [-12.625, 0.0, 0.0], [0.0, 0.0, 57.6]], "symbols": "Li Al Ge Li Al Ge Li Al Ge Li Al Ge Li Al Ge Li Al Ge Li Al Ge Li Al Ge Li Al Ge Li Al Ge Li Al Ge Li Al Ge Li Al Ge Li Al Ge Li Al Ge Li Al Ge Li Al Ge Li Al Ge Li Al Ge Li Al Ge Li Al Ge Li Al Ge Li Al Ge Li Al Ge Li Al Ge Li Al Ge Li Al Ge Li Al Ge Li Al Ge Li Al Ge Li Al Ge Li Al Ge Li Al Ge In In N N In In N N In In N N In In N N In In N N In In N N In In N N In In N N In In N N In In N N In In N N In In N N In In N N In In N N In In N N In In N N In In N N In In N N In In N N In In N N In In N N In In N N In In N N In In N N In In N N In In N N", "substrate_atoms": 99, "positions_from_the_learned_potential_A": [[-8.42, 5.79, 6.84], [-8.42, 2.59, 7.62], [-6.31, 1.44, 7.06], [-6.31, 3.01, 9.3], [-6.31, 0.06, 9.2], [-8.42, 4.51, 9.25], [-8.42, 5.95, 11.37], [-8.42, 2.97, 11.36], [-6.31, 1.48, 11.39], [-6.31, 2.98, 13.47], [-6.31, 0.0, 13.47], [-8.42, 4.46, 13.47], [-8.42, 5.95, 15.58], [-8.42, 2.98, 15.58], [-6.31, 1.49, 15.58], [-6.31, 2.98, 17.68], [-6.31, 0.0, 17.68], [-8.42, 4.46, 17.68], [-8.42, 0.0, 19.78], [-8.42, 2.98, 19.78], [-6.31, 1.49, 19.78], [-6.31, 2.98, 21.89], [-6.31, 5.95, 21.89], [-8.42, 4.46, 21.89], [-8.42, 0.0, 24.01], [-8.39, 2.99, 24.03], [-6.32, 1.49, 24.05], [-6.38, 2.9, 26.59], [-6.29, 5.9, 26.14], [-8.46, 4.52, 26.2], [-8.27, 0.78, 27.77], [-9.52, 3.57, 28.32], [-5.97, 1.26, 28.71], [-4.21, 5.79, 6.84], [-4.21, 2.59, 7.62], [-2.1, 1.44, 7.06], [-2.1, 3.01, 9.3], [-2.1, 0.06, 9.2], [-4.21, 4.51, 9.25], [-4.21, 5.95, 11.37], [-4.21, 2.97, 11.36], [-2.1, 1.48, 11.39], [-2.1, 2.98, 13.47], [-2.1, 0.0, 13.47], [-4.21, 4.46, 13.47], [-4.21, 5.95, 15.58], [-4.21, 2.98, 15.58], [-2.1, 1.49, 15.58], [-2.1, 2.98, 17.68], [-2.1, 0.0, 17.68], [-4.21, 4.46, 17.68], [-4.21, 0.0, 19.78], [-4.21, 2.98, 19.78], [-2.1, 1.49, 19.78], [-2.1, 2.98, 21.89], [-2.1, 5.95, 21.89], [-4.21, 4.46, 21.89], [-4.21, 5.92, 24.04], [-4.23, 2.96, 24.03], [-2.12, 1.48, 23.99], [-2.05, 3.0, 26.01], [-2.03, 5.87, 26.05], [-4.21, 4.37, 26.17], [-4.1, 0.41, 27.56], [-3.96, 3.19, 28.49], [-1.98, 1.5, 28.07], [-0.0, 5.79, 6.84], [-0.0, 2.59, 7.62], [-10.52, 1.44, 7.06], [-10.52, 3.01, 9.3], [-10.52, 0.06, 9.2], [-12.62, 4.51, 9.25], [-12.62, 5.95, 11.37], [-12.62, 2.97, 11.36], [-10.52, 1.48, 11.39], [-10.52, 2.98, 13.47], [-10.52, 0.0, 13.47], [0.0, 4.46, 13.47], [0.0, 5.95, 15.58], [0.0, 2.98, 15.58], [-10.52, 1.49, 15.58], [-10.52, 2.98, 17.68], [-10.52, 0.0, 17.68], [0.0, 4.46, 17.68], [0.0, 0.0, 19.78], [0.0, 2.98, 19.78], [-10.52, 1.49, 19.78], [-10.52, 2.98, 21.89], [-10.52, 5.95, 21.89], [0.0, 4.46, 21.89], [-12.62, 0.04, 23.91], [-0.0, 2.96, 23.92], [-10.5, 1.51, 23.9], [-10.52, 2.96, 25.9], [-10.54, 0.04, 25.95], [-12.57, 4.5, 25.92], [-0.12, 5.88, 28.74], [-12.57, 3.03, 27.88], [-10.68, 1.42, 28.02], [-7.71, 3.2, 50.53], [-9.34, 0.22, 50.52], [-7.5, 1.17, 50.76], [-9.55, 4.14, 50.76], [-10.68, 3.34, 49.12], [-6.37, 0.37, 49.12], [-10.65, 1.13, 49.08], [-6.4, 4.11, 49.08], [-7.5, 3.34, 47.31], [-9.55, 0.36, 47.31], [-7.49, 1.12, 47.35], [-9.56, 4.1, 47.36], [-10.64, 3.35, 45.62], [-6.41, 0.37, 45.62], [-10.66, 1.13, 45.62], [-6.39, 4.11, 45.62], [-7.49, 3.35, 43.9], [-9.56, 0.37, 43.9], [-7.5, 1.13, 43.9], [-9.55, 4.11, 43.9], [-10.64, 3.35, 42.17], [-6.41, 0.37, 42.17], [-10.66, 1.13, 42.17], [-6.39, 4.11, 42.17], [-7.49, 3.35, 40.45], [-9.56, 0.37, 40.45], [-7.5, 1.13, 40.45], [-9.55, 4.11, 40.45], [-10.64, 3.35, 38.72], [-6.41, 0.37, 38.72], [-10.66, 1.13, 38.72], [-6.39, 4.11, 38.72], [-7.49, 3.35, 37.0], [-9.56, 0.37, 37.0], [-7.5, 1.13, 37.0], [-9.55, 4.11, 37.0], [-10.64, 3.35, 35.27], [-6.41, 0.37, 35.27], [-10.66, 1.13, 35.27], [-6.39, 4.11, 35.27], [-7.51, 3.33, 33.59], [-9.58, 0.36, 33.59], [-7.54, 1.13, 33.54], [-9.55, 4.1, 33.5], [-10.62, 3.35, 31.78], [-6.41, 0.32, 31.9], [-10.66, 1.14, 31.82], [-6.34, 4.08, 31.87], [-7.24, 3.36, 30.09], [-9.5, 0.39, 30.19], [-7.38, 1.1, 30.09], [-9.38, 4.15, 30.06], [-1.4, 3.2, 50.53], [-3.03, 0.22, 50.52], [-1.19, 1.17, 50.76], [-3.24, 4.14, 50.76], [-4.37, 3.34, 49.12], [-0.06, 0.37, 49.12], [-4.34, 1.13, 49.08], [-0.09, 4.11, 49.08], [-1.18, 3.34, 47.31], [-3.24, 0.36, 47.31], [-1.18, 1.12, 47.35], [-3.25, 4.1, 47.36], [-4.33, 3.35, 45.62], [-0.09, 0.37, 45.62], [-4.34, 1.13, 45.62], [-0.08, 4.11, 45.62], [-1.18, 3.35, 43.9], [-3.25, 0.37, 43.9], [-1.19, 1.13, 43.9], [-3.23, 4.11, 43.9], [-4.33, 3.35, 42.17], [-0.09, 0.37, 42.17], [-4.34, 1.13, 42.17], [-0.08, 4.11, 42.17], [-1.18, 3.35, 40.45], [-3.25, 0.37, 40.45], [-1.19, 1.13, 40.45], [-3.23, 4.11, 40.45], [-4.33, 3.35, 38.72], [-0.09, 0.37, 38.72], [-4.34, 1.13, 38.72], [-0.08, 4.11, 38.72], [-1.18, 3.35, 37.0], [-3.25, 0.37, 37.0], [-1.19, 1.13, 37.0], [-3.23, 4.11, 37.0], [-4.33, 3.35, 35.27], [-0.09, 0.37, 35.27], [-4.34, 1.13, 35.27], [-0.08, 4.11, 35.27], [-1.16, 3.34, 33.59], [-3.22, 0.35, 33.61], [-1.18, 1.13, 33.5], [-3.21, 4.09, 33.54], [-4.32, 3.27, 31.88], [-0.11, 0.38, 31.79], [-4.38, 1.09, 31.92], [-0.05, 4.13, 31.87], [-1.16, 3.44, 30.16], [-3.47, 0.24, 30.2], [-1.42, 1.07, 29.98], [-3.34, 4.0, 30.05]], "relaxed_positions_A": [[-8.42, 5.79, 6.84], [-8.42, 2.59, 7.62], [-6.31, 1.44, 7.06], [-6.31, 3.01, 9.3], [-6.31, 0.06, 9.2], [-8.42, 4.51, 9.25], [-8.42, 5.95, 11.37], [-8.42, 2.97, 11.36], [-6.31, 1.48, 11.39], [-6.31, 2.98, 13.47], [-6.31, 0.0, 13.47], [-8.42, 4.46, 13.47], [-8.42, 5.95, 15.58], [-8.42, 2.98, 15.58], [-6.31, 1.49, 15.58], [-6.31, 2.98, 17.68], [-6.31, 0.0, 17.68], [-8.42, 4.46, 17.68], [-8.42, 0.0, 19.78], [-8.42, 2.98, 19.78], [-6.31, 1.49, 19.78], [-6.31, 2.98, 21.89], [-6.31, 5.95, 21.89], [-8.42, 4.46, 21.89], [-8.42, 0.02, 23.98], [-8.38, 3.0, 24.03], [-6.32, 1.5, 24.08], [-6.4, 2.94, 26.75], [-6.31, 5.89, 26.15], [-8.47, 4.54, 26.18], [-8.2, 0.69, 27.95], [-9.36, 3.55, 28.37], [-5.86, 1.13, 28.78], [-4.21, 5.79, 6.84], [-4.21, 2.59, 7.62], [-2.1, 1.44, 7.06], [-2.1, 3.01, 9.3], [-2.1, 0.06, 9.2], [-4.21, 4.51, 9.25], [-4.21, 5.95, 11.37], [-4.21, 2.97, 11.36], [-2.1, 1.48, 11.39], [-2.1, 2.98, 13.47], [-2.1, 0.0, 13.47], [-4.21, 4.46, 13.47], [-4.21, 5.95, 15.58], [-4.21, 2.98, 15.58], [-2.1, 1.49, 15.58], [-2.1, 2.98, 17.68], [-2.1, 0.0, 17.68], [-4.21, 4.46, 17.68], [-4.21, 0.0, 19.78], [-4.21, 2.98, 19.78], [-2.1, 1.49, 19.78], [-2.1, 2.98, 21.89], [-2.1, 5.95, 21.89], [-4.21, 4.46, 21.89], [-4.22, 5.92, 24.05], [-4.23, 2.97, 24.04], [-2.11, 1.48, 24.01], [-2.03, 3.02, 26.02], [-1.99, 5.85, 26.07], [-4.2, 4.38, 26.2], [-4.09, 0.59, 27.39], [-4.01, 3.15, 28.52], [-1.96, 1.51, 28.08], [-0.0, 5.79, 6.84], [-0.0, 2.59, 7.62], [-10.52, 1.44, 7.06], [-10.52, 3.01, 9.3], [-10.52, 0.06, 9.2], [-12.62, 4.51, 9.25], [-12.62, 5.95, 11.37], [-12.62, 2.97, 11.36], [-10.52, 1.48, 11.39], [-10.52, 2.98, 13.47], [-10.52, 0.0, 13.47], [0.0, 4.46, 13.47], [0.0, 5.95, 15.58], [0.0, 2.98, 15.58], [-10.52, 1.49, 15.58], [-10.52, 2.98, 17.68], [-10.52, 0.0, 17.68], [0.0, 4.46, 17.68], [0.0, 0.0, 19.78], [0.0, 2.98, 19.78], [-10.52, 1.49, 19.78], [-10.52, 2.98, 21.89], [-10.52, 5.95, 21.89], [0.0, 4.46, 21.89], [-12.61, 0.04, 23.92], [0.01, 2.96, 23.94], [-10.5, 1.52, 23.91], [-10.49, 2.98, 25.92], [-10.52, 0.07, 25.96], [-12.53, 4.5, 25.96], [-0.1, 5.86, 28.75], [-12.57, 3.01, 27.91], [-10.64, 1.45, 28.02], [-7.74, 3.18, 50.53], [-9.37, 0.2, 50.53], [-7.53, 1.15, 50.77], [-9.59, 4.12, 50.77], [-10.71, 3.32, 49.12], [-6.4, 0.35, 49.13], [-10.68, 1.11, 49.09], [-6.43, 4.09, 49.09], [-7.53, 3.32, 47.32], [-9.58, 0.34, 47.32], [-7.52, 1.1, 47.36], [-9.59, 4.08, 47.36], [-10.68, 3.33, 45.63], [-6.44, 0.35, 45.63], [-10.69, 1.11, 45.63], [-6.42, 4.09, 45.63], [-7.52, 3.33, 43.9], [-9.59, 0.35, 43.9], [-7.53, 1.11, 43.9], [-9.58, 4.09, 43.9], [-10.68, 3.33, 42.18], [-6.44, 0.35, 42.18], [-10.69, 1.11, 42.18], [-6.42, 4.09, 42.18], [-7.52, 3.33, 40.46], [-9.59, 0.35, 40.45], [-7.53, 1.11, 40.45], [-9.58, 4.09, 40.46], [-10.68, 3.33, 38.73], [-6.44, 0.35, 38.73], [-10.69, 1.11, 38.73], [-6.42, 4.09, 38.73], [-7.52, 3.33, 37.01], [-9.59, 0.35, 37.0], [-7.53, 1.11, 37.0], [-9.58, 4.09, 37.01], [-10.68, 3.33, 35.28], [-6.44, 0.35, 35.28], [-10.69, 1.11, 35.28], [-6.42, 4.09, 35.28], [-7.54, 3.31, 33.56], [-9.61, 0.34, 33.58], [-7.56, 1.1, 33.55], [-9.59, 4.09, 33.52], [-10.66, 3.37, 31.76], [-6.43, 0.3, 31.89], [-10.69, 1.16, 31.85], [-6.37, 4.06, 31.87], [-7.21, 3.43, 30.01], [-9.56, 0.4, 30.2], [-7.36, 1.09, 30.04], [-9.48, 4.19, 30.1], [-1.43, 3.18, 50.53], [-3.06, 0.2, 50.53], [-1.22, 1.15, 50.77], [-3.27, 4.12, 50.77], [-4.4, 3.32, 49.12], [-0.09, 0.35, 49.13], [-4.37, 1.11, 49.09], [-0.12, 4.09, 49.09], [-1.22, 3.32, 47.32], [-3.27, 0.34, 47.32], [-1.21, 1.1, 47.36], [-3.28, 4.08, 47.36], [-4.36, 3.33, 45.63], [-0.13, 0.35, 45.63], [-4.38, 1.11, 45.63], [-0.11, 4.09, 45.63], [-1.21, 3.33, 43.9], [-3.28, 0.35, 43.9], [-1.22, 1.11, 43.9], [-3.27, 4.09, 43.9], [-4.36, 3.33, 42.18], [-0.13, 0.35, 42.18], [-4.38, 1.11, 42.18], [-0.11, 4.09, 42.18], [-1.21, 3.33, 40.46], [-3.28, 0.35, 40.45], [-1.22, 1.11, 40.45], [-3.27, 4.09, 40.46], [-4.36, 3.33, 38.73], [-0.13, 0.35, 38.73], [-4.38, 1.11, 38.73], [-0.11, 4.09, 38.73], [-1.21, 3.33, 37.01], [-3.28, 0.35, 37.0], [-1.22, 1.11, 37.0], [-3.27, 4.09, 37.01], [-4.36, 3.33, 35.28], [-0.13, 0.35, 35.28], [-4.38, 1.11, 35.28], [-0.11, 4.09, 35.28], [-1.19, 3.32, 33.59], [-3.25, 0.32, 33.6], [-1.2, 1.11, 33.51], [-3.24, 4.07, 33.55], [-4.35, 3.23, 31.89], [-0.14, 0.38, 31.78], [-4.4, 1.05, 31.92], [-0.09, 4.13, 31.9], [-1.2, 3.39, 30.2], [-3.51, 0.16, 30.17], [-1.45, 1.0, 30.0], [-3.35, 3.93, 30.08]], "largest_force_eV_per_A": 0.057}, "notes_on_the_results": {"warnings": ["The slab of InN carries a field, by which its levels are put 0.15 eV lower at the interface than in its middle. The values are less sure for that.", "r²SCAN all but closes InN's gap, so its edges are less sure.", "In r²SCAN's narrower gaps the two crystals' bands overlap, so charge that passes between them may make the offsets too small."]}, "run_times": ["structure search with the learned potential PET-MAD and D3 (203 atoms): 329 s on 16 vCPUs (AMD EPYC).", "r²SCAN+rVV10 potentials and edges of a bulk crystal in our DFT code, 2 runs (3 to 4 atoms): 4 to 5 s each on 16 vCPUs (AMD EPYC).", "HSE06 band edges of a bulk crystal in our DFT code, 2 runs (3 to 4 atoms): 5 to 6 s each on 16 vCPUs (AMD EPYC).", "r²SCAN+rVV10 relaxation of a slab in our DFT code, 3 runs (99 to 203 atoms): 91 to 527 s each on 16 vCPUs (AMD EPYC).", "r²SCAN+rVV10 single point of a slab in our DFT code, 3 runs (99 to 203 atoms): 38 to 349 s each on 16 vCPUs (AMD EPYC)."]}